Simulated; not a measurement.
{"series": "Selective deposition: each precursor on a layer of nPrCOOH [butanoic acid] on methylated amorphous SiO₂ (a model of SiOCH), with 2.8 Si–CH₃ and 1.4 OH per nm²", "what_changes": "the precursor", "about": "These values are gathered from the members' own records, and the series may have further members that aren't given here. A pair of members is compared in the methods that have both. The methods disagree on it if two put it in opposite orders, each by more than any stated margin, and it's otherwise too close to tell if one is within that margin. Signs are counted likewise. A percentage is null where the mean size is within the margin. Agreement between methods doesn't show that they're right.", "quantities": [{"quantity": "the whole precursor's adsorption energy on the full layer, in eV", "methods_and_checks": ["Plane-wave PAW DFT on slabs in the DFT code. Learned potentials proposed the structures, r²SCAN+rVV10 converged them, and any other method is a single point on those. Energies have no zero-point terms. Each member has the fastest of its searched reactions, by transition-state theory at 250 °C and 10 Pa, so the sort can change along the series. A product can fall back until its by-product leaves, or until a further step uses it up, which is assumed to take a second. An H atom that splits off an arriving molecule on a metal is assumed not to return. The layer is one packing in a small periodic cell, on an ideal slab, and a missing molecule repeats in every cell. A real layer has a range of gaps, and boundaries and dirt, and can spread aside to make room. A co-reactant can also change it, as by hydrolysing a silane's remaining ligands. So these numbers don't say whether a real film grows. No barrier in a layer has been checked against a measurement. Forty cases on layers were searched again, from another seed and with twice the effort. In r²SCAN+rVV10, 76 bound states moved by 0.06 eV on average (5% of the binding), and three were lower by 0.2 to 0.9 eV. 126 reactions' tops moved by 0.15 eV (13% of their mean distance from the gas's level): 12 were lower by 0.2 to 1.3 eV, and 14 higher by 0.2 to 1.0. So the fastest rate at 250 °C moved over a hundredfold on 17 of 75 faces. Both searches share their potentials and their rules for sites, and can miss the same path. These are calculated steps on ideal slabs, and no forecast of whether or where a film grows, even where the methods agree. A rule that we built on such steps called 22 of 50 published cases of selective deposition rightly (44%), where always saying “no selectivity” gets 25."], "members": [{"member": "Ru(EtCp)₂ [bis(ethylcyclopentadienyl)ruthenium]", "r²SCAN+rVV10": -0.69, "rev-vdW-DF2": -0.62, "optB88-vdW": -0.91, "HSE06-D3(BJ)": -0.77, "ωB97M-V": -0.78}, {"member": "Ru(tmm)(CO)₃ [tricarbonyl(trimethylenemethane)ruthenium]", "r²SCAN+rVV10": -0.57, "rev-vdW-DF2": -0.48, "optB88-vdW": -0.73, "HSE06-D3(BJ)": -0.63, "ωB97M-V": -0.59}, {"member": "RuO₄ [ruthenium tetroxide]", "r²SCAN+rVV10": -0.46, "rev-vdW-DF2": -0.27, "optB88-vdW": -0.45, "HSE06-D3(BJ)": -0.47, "ωB97M-V": -0.43}], "agreement": {"margin": 0.1, "all methods": {"on_each_member's_sign": {"agree": 3, "disagree": 0}, "on_each_pair's_order": {"agree": 3, "disagree": 0}}, "rev-vdW-DF2 against r²SCAN+rVV10": {"on_each_member's_sign": {"agree": 3, "disagree": 0}, "on_each_pair's_order": {"agree": 3, "disagree": 0}, "mean_difference": 0.117, "mean_absolute_difference_as_percent_of_the_mean_size": 20.3, "mean_absolute_difference_in_changes_between_members_as_percent_of_their_mean_size": 52.2}, "optB88-vdW against r²SCAN+rVV10": {"on_each_member's_sign": {"agree": 3, "disagree": 0}, "on_each_pair's_order": {"agree": 3, "disagree": 0}, "mean_difference": -0.123, "mean_absolute_difference_as_percent_of_the_mean_size": 22.7, "mean_absolute_difference_in_changes_between_members_as_percent_of_their_mean_size": 100.0}, "HSE06-D3(BJ) against r²SCAN+rVV10": {"on_each_member's_sign": {"agree": 3, "disagree": 0}, "on_each_pair's_order": {"agree": 3, "disagree": 0}, "mean_difference": -0.05, "mean_absolute_difference_as_percent_of_the_mean_size": 8.7, "mean_absolute_difference_in_changes_between_members_as_percent_of_their_mean_size": 30.4}, "ωB97M-V against r²SCAN+rVV10": {"on_each_member's_sign": {"agree": 3, "disagree": 0}, "on_each_pair's_order": {"agree": 3, "disagree": 0}, "mean_difference": -0.0267, "mean_absolute_difference_as_percent_of_the_mean_size": 8.1, "mean_absolute_difference_in_changes_between_members_as_percent_of_their_mean_size": 52.2}}}, {"quantity": "the energy of the fastest reaction's top on the full layer, from the reactants, in eV", "methods_and_checks": ["Plane-wave PAW DFT on slabs in the DFT code. Learned potentials proposed the structures, r²SCAN+rVV10 converged them, and any other method is a single point on those. Energies have no zero-point terms. Each member has the fastest of its searched reactions, by transition-state theory at 250 °C and 10 Pa, so the sort can change along the series. A product can fall back until its by-product leaves, or until a further step uses it up, which is assumed to take a second. An H atom that splits off an arriving molecule on a metal is assumed not to return. The layer is one packing in a small periodic cell, on an ideal slab, and a missing molecule repeats in every cell. A real layer has a range of gaps, and boundaries and dirt, and can spread aside to make room. A co-reactant can also change it, as by hydrolysing a silane's remaining ligands. So these numbers don't say whether a real film grows. No barrier in a layer has been checked against a measurement. Forty cases on layers were searched again, from another seed and with twice the effort. In r²SCAN+rVV10, 76 bound states moved by 0.06 eV on average (5% of the binding), and three were lower by 0.2 to 0.9 eV. 126 reactions' tops moved by 0.15 eV (13% of their mean distance from the gas's level): 12 were lower by 0.2 to 1.3 eV, and 14 higher by 0.2 to 1.0. So the fastest rate at 250 °C moved over a hundredfold on 17 of 75 faces. Both searches share their potentials and their rules for sites, and can miss the same path. These are calculated steps on ideal slabs, and no forecast of whether or where a film grows, even where the methods agree. A rule that we built on such steps called 22 of 50 published cases of selective deposition rightly (44%), where always saying “no selectivity” gets 25."], "members": [{"member": "Ru(EtCp)₂ [bis(ethylcyclopentadienyl)ruthenium]", "note": "O–H* + Ru(EtCp)₂ → O–Ru(EtCp)* + EtCpH.", "r²SCAN+rVV10": 1.75, "rev-vdW-DF2": 1.79, "optB88-vdW": 1.35, "HSE06-D3(BJ)": 1.87, "ωB97M-V": 1.99}, {"member": "Ru(tmm)(CO)₃ [tricarbonyl(trimethylenemethane)ruthenium]", "note": "Ru(tmm)(CO)₃ → Ru(tmm)(CO)₂* + CO.", "r²SCAN+rVV10": 1.19, "rev-vdW-DF2": 1.26, "optB88-vdW": 0.94, "HSE06-D3(BJ)": 1.15, "ωB97M-V": 0.98}, {"member": "RuO₄ [ruthenium tetroxide]", "note": "[C₄H₆O₂]H* + RuO₄ → [C₄H₆O₂]ORuO₂(OH)*, where the inhibitor's group is in square brackets.", "r²SCAN+rVV10": 0.56, "rev-vdW-DF2": 0.66, "optB88-vdW": 0.56, "HSE06-D3(BJ)": 0.55, "ωB97M-V": 0.68}], "agreement": {"margin": 0.1, "all methods": {"on_each_member's_sign": {"agree": 3, "disagree": 0}, "on_each_pair's_order": {"agree": 3, "disagree": 0}}, "rev-vdW-DF2 against r²SCAN+rVV10": {"on_each_member's_sign": {"agree": 3, "disagree": 0}, "on_each_pair's_order": {"agree": 3, "disagree": 0}, "mean_difference": 0.07, "mean_absolute_difference_as_percent_of_the_mean_size": 6.0, "mean_absolute_difference_in_changes_between_members_as_percent_of_their_mean_size": 5.0}, "optB88-vdW against r²SCAN+rVV10": {"on_each_member's_sign": {"agree": 3, "disagree": 0}, "on_each_pair's_order": {"agree": 3, "disagree": 0}, "mean_difference": -0.217, "mean_absolute_difference_as_percent_of_the_mean_size": 18.6, "mean_absolute_difference_in_changes_between_members_as_percent_of_their_mean_size": 33.6}, "HSE06-D3(BJ) against r²SCAN+rVV10": {"on_each_member's_sign": {"agree": 3, "disagree": 0}, "on_each_pair's_order": {"agree": 3, "disagree": 0}, "mean_difference": 0.0233, "mean_absolute_difference_as_percent_of_the_mean_size": 4.9, "mean_absolute_difference_in_changes_between_members_as_percent_of_their_mean_size": 13.4}, "ωB97M-V against r²SCAN+rVV10": {"on_each_member's_sign": {"agree": 3, "disagree": 0}, "on_each_pair's_order": {"agree": 3, "disagree": 0}, "mean_difference": 0.05, "mean_absolute_difference_as_percent_of_the_mean_size": 16.3, "mean_absolute_difference_in_changes_between_members_as_percent_of_their_mean_size": 37.8}}}]}